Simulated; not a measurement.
{"formula": "Ti3Rh4Au", "space_group": "R-3m", "property": "plasma frequency and Fermi velocity", "method": {"name": "r²SCAN", "program": "The DFT code and BoltzTraP2 26.3.1", "known_error": "In our tests on 28 metals, its plasma frequencies missed the measured ones by 13% in the median and were mostly too high, most of all in the magnets Fe and FeSn, at 1.7 and 2.6 times the measured."}, "notes": ["BoltzTraP2 interpolated the bands from 169 irreducible k-points. The sums over the Fermi surface are at 300 K, without spin–orbit coupling. The plasma frequency is Drude's, unscreened. All electrons are taken to have one mean free path λ, which isn't calculated. Correlations that make electrons heavier are left out."], "structure": {"cell": {"a": 4.367, "c": 21.577}, "sites": [["Ti", "3a", 0, 0, 0], ["Ti", "6c", 0, 0, 0.2424], ["Rh", "6c", 0, 0, 0.1129], ["Rh", "6c", 0, 0, 0.3682], ["Au", "3b", 0, 0, 0.5]], "relaxed_in": "r²SCAN", "starting_structure": "a guess, made by putting other elements into another crystal's structure, and relaxing or resizing it with learned potentials"}, "values": {"plasma_frequency_eV": 2.82, "rms_fermi_velocity_1e5_m_per_s": 2.76, "resistivity_times_mean_free_path_1e-16_ohm_m2": 19.5, "lowest_plasma_frequency_eV": 2.6, "highest_plasma_frequency_eV": 2.92, "resistivity_times_mean_free_path_along_best_axis_1e-16_ohm_m2": 17.9, "resistivity_times_mean_free_path_along_worst_axis_1e-16_ohm_m2": 23.4}, "ground_state": {"method": "r²SCAN", "program": "dft", "energy_above_hull_meV_per_atom": 21, "magnetic_order": "none"}, "notes_on_the_results": {"notes": ["The plasma frequency is 2.92 eV in the ab plane and 2.60 along c, with a root mean square of 2.82. On their own k-mesh, these sums have 0.59 states per eV and atom at the Fermi level.", "The resistivity times λ is 17.9 × 10⁻¹⁶ Ω m² in the ab plane and 23.4 along c, with a harmonic mean of 19.5."]}, "run_times": {"this_property": ["r²SCAN single point with band energies, 2 runs (8 atoms, 392 k-points): 17 s (bands at 88 k-points) and 22 s (bands at 169 k-points) on 4 vCPUs (AMD EPYC).", "r²SCAN single point with band energies (8 atoms, 392 k-points, bands at 320 k-points): 11 s on 16 vCPUs (AMD EPYC).", "BoltzTraP2, band interpolation and Boltzmann transport, 2 runs (8 atoms, 4 bands): 3 s (88 irreducible k-points) and 4 s (169 irreducible k-points) on 4 vCPUs.", "Together these used 6.0 vCPU-minutes."]}}